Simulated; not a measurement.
{"material": "P6₄22 TaSi₂(0001) on I222 Ag₂BaSnSe₄(010)", "family": "metals on semiconductors and insulators", "design": {"substrate": "Ag2BaSnSe4", "film": "TaSi2", "fit": 1}, "method": "One abrupt interface between two stoichiometric slabs in vacuum, at 0 K, with the film strained to the substrate. Indices are on the axes of each space group's standard setting. Each crystal was relaxed beforehand in r²SCAN+rVV10 in VASP. The learned potential PET-MAD ranked its faces and endings, and with D3 chose the arrangement, and but for magnetic metals and some other magnets set the film's thinning and inner displacements and each slab's far face, which DFT holds as they are. r²SCAN+rVV10 in our DFT code (PAW, 480 eV, dipole correction) relaxed up to 6 Å on each side of the interface, and the same atoms of each slab alone, for up to three pairs of endings. The values are those of the pair with the highest work of separation less the cost of its two cuts, which is the potential's less what the bare slabs gain in DFT. Band edges are those of the unstrained bulk crystals in HSE06, plus any spin–orbit shift from r²SCAN in VASP, lined up by the atoms' potentials in each slab's middle, and followed to the interface along any field there.", "check_against_measurements": {"summary": "The barriers were compared with published measurements on 249 pairs, whatever face was measured and with a pair's two barriers related by its measured gap, and were 0.45 eV off for electrons and 0.53 for holes (root mean square), with the largest misses on wide gaps. Their differences between two substrates under one metal beat predicting none, though for electrons only narrowly without the gaps of over 5 eV, but those between two metals on one substrate didn't: they were 0.44 eV off against 0.38, though 70% of those measured at 0.2 eV or more had the right sign. The works were compared with those of 62 pairs, mostly from liquid drops on ceramics or glass and then raised by 28% (the median by which the solid metals' calculated surface energies exceed their liquids' measured surface tensions), and were 0.76 J/m² too high on average, most of all on nitrides, SiC and diamond, and their differences were worse than predicting none (1.04 against 0.54 J/m²). The dipole is unchecked. Where two metals' barriers were calculated to differ by 0.65 eV or more, the measured difference was typically a third of that, so a ranking of metals is the calculation's, and may not hold in real contacts. The 25 electron barriers that were calculated at 0.6 eV or less, with 1.5 eV or more for holes, were 0.5 eV too low on average. About a fifth of the library was added after this comparison: most of its magnets, ordered alloys and semimetals, every crystal of over 24 atoms, and those with Pr, Nd or a noble gas. Eleven electron barriers with those metals, seven of them Cr's, were then 0.77 eV off, or 0.43 without Cr on BN, which was 2.2 eV too low. Three more were stopped unfinished.", "properties": {"electron barrier": {"bar": "missed, with an error in a change of substrate of 0.63 eV, against a bar of 0.40 and 1.31 for predicting no change", "least_change_taken_as_resolved": "0.65 eV"}, "hole barrier": {"bar": "missed, with an error in a change of substrate of 0.80 eV, against a bar of 0.40 and 1.71 for predicting no change", "least_change_taken_as_resolved": "0.8 eV"}}, "failed": {"a barrier's change between two metals on one substrate": "an error of 0.44 eV, against a bar of 0.40 and 0.38 for predicting no change", "work of separation": "an error in a change of 1.04 J/m², against a bar of 0.45 and 0.54 for predicting no change"}}, "known_limit": "Against measurements of liquid metals on crystals with a gap, this method's works of separation did worse than predicting no change. They are those of ideal, clean faces, and can be many times the measured ones, above all on diamond, SiC and nitrides.", "warnings": ["Nothing tests how far the two crystals would react in time, or whether this interface could be grown. Other faces, endings or oxygen contents can give very different values."], "caution": "Some of these results are doubtful; see the notes after them.", "substrate": {"formula": "Ag2BaSnSe4", "space_group": "I222", "lattice_lengths_A": [7.139, 7.479, 8.349], "face": "(010)", "cells_in_the_ending": 1, "outer_planes_before_relaxing": "Se₂, Ag₂BaSn at 1.5 Å, Se₂ at 3.0 Å", "on_the_relaxed_bare_face": "each element's outermost atom lies at a depth of 0.0 Å for Se, 1.4 Å for Sn, 1.6 Å for Ag and 1.7 Å for Ba", "hse06_gap_eV": 0.87, "r2scan_rvv10_gap_without_spin_orbit_coupling_eV": 0.39, "spin_orbit_coupling_included": true, "bare_ionisation_energy_eV": 5.06, "bare_electron_affinity_eV": 4.19}, "film": {"formula": "TaSi2", "space_group": "P6_422", "lattice_lengths_A": [4.767, 4.767, 6.553], "face": "(0001)", "cells_in_the_ending": 1, "outer_planes_before_relaxing": "TaSi₂, TaSi₂ at 2.2 Å", "on_the_relaxed_bare_face": "each element's outermost atom lies at a depth of 0.0 Å for Si and 0.3 Å for Ta", "note": "The lattice lengths are the unstrained crystal's, and the bare levels the strained film's.", "bare_work_function_eV": 4.32}, "fit": "6 cells of TaSi₂(0001) on 2 of Ag₂BaSnSe₄(010), with [1-100] along [001], in 119.2 Å² and 204 atoms; the film is strained by +1.1% and −0.2% in the plane and +0.0% along its normal", "values": {"electron_barrier_eV": 0.64, "hole_barrier_eV": 0.23, "work_of_separation_J_per_m2": 1.27, "shortest_distance_across_A": 2.46, "interface_dipole_eV": -0.5}, "standard_errors": {"electron_barrier_eV": 0.2, "hole_barrier_eV": 0.2, "interface_dipole_eV": 0.2}, "definitions": {"electron_barrier_eV": "The substrate's conduction edge less the Fermi level.", "hole_barrier_eV": "The Fermi level less the substrate's valence edge.", "work_of_separation_J_per_m2": "The energy to part the interface into two relaxed slabs, with the film still strained.", "shortest_distance_across_A": "The shortest distance between an atom of the substrate and one of the film.", "interface_dipole_eV": "How far joining raises the film's levels against the substrate's, from where a common vacuum level puts them.", "standard_errors": "Rough allowances for tied endings, a field in a slab, charge in r²SCAN's bands or a semimetal's gap on the k-mesh. They aren't statistical, and leave out the method's own error."}, "search": ["the learned potential PET-MAD, with D3's dispersion, relaxed 32 placings, and has a work of separation of 1.39 J/m² for this one", "Ag₂BaSnSe₄ ends, before relaxing and in one cell of its face, in Se₂, Ag₂BaSn at 1.5 Å, Se₂ at 3.0 Å", "TaSi₂ ends, before relaxing and in one cell of its face, in TaSi₂, TaSi₂ at 2.2 Å", "TaSi₂ is chiral, and the search may have laid it in either hand"], "other_endings": [], "bonding": "shortest distance across 2.46 Å (Si–Ag, the film's atom first); contacts within 1.17 times their covalent radii and 0.7 Å of both atoms' shortest: Si–Ag 5.0 per nm² at 2.46–2.64 Å, Ta–Se 3.4 per nm² at 2.53–2.60 Å, Si–Se 0.8 per nm² at 2.56 Å, Ta–Sn 0.8 per nm² at 2.85 Å, Ta–Ag 2.5 per nm² at 2.94–3.17 Å, Si–Ba 0.8 per nm² at 3.40 Å", "structure": {"cell_A": [[0.0, 8.349, 0.0], [-14.278, 0.0, 0.0], [0.0, 0.0, 48.0]], "symbols": "Se Se Ag Ag Ba Sn Se Se Se Se Ag Ag Ba Sn Se Se Se Se Ag Ag Ba Sn Se Se Se Se Ag Ag Ba Sn Se Se Se Se Ag Ag Ba Sn Se Se Se Se Ag Ag Ba Sn Se Se Se Se Ag Ag Ba Sn Se Se Se Se Ag Ag Ba Sn Se Se Se Se Ag Ag Ba Sn Se Se Se Se Ag Ag Ba Sn Se Se Se Se Ag Ag Ba Sn Se Se Se Se Ag Ag Ba Sn Se Se Ta Si Si Ta Si Si Ta Si Si Ta Si Si Ta Si Si Ta Si Si Ta Si Si Ta Si Si Ta Si Si Ta Si Si Ta Si Si Ta Si Si Ta Si Si Ta Si Si Ta Si Si Ta Si Si Ta Si Si Ta Si Si Ta Si Si Ta Si Si Ta Si Si Ta Si Si Ta Si Si Ta Si Si Ta Si Si Ta Si Si Ta Si Si Ta Si Si Ta Si Si Ta Si Si Ta Si Si Ta Si Si Ta Si Si Ta Si Si Ta Si Si Ta Si Si", "substrate_atoms": 96, "positions_from_the_learned_potential_A": [[-5.74, 6.73, 6.72], [-1.39, 1.61, 6.72], [-3.4, 1.45, 8.26], [-3.73, 6.89, 8.26], [-7.14, 4.17, 8.37], [-7.13, 0.0, 8.08], [-1.54, 6.92, 9.59], [-5.59, 1.43, 9.58], [-2.1, 2.71, 10.54], [-5.04, 5.64, 10.54], [-7.14, 5.67, 12.0], [-7.14, 2.68, 12.0], [-3.57, 0.0, 12.0], [-3.57, 4.17, 12.0], [-5.03, 2.72, 13.47], [-2.1, 5.63, 13.47], [-5.67, 6.9, 14.26], [-1.46, 1.45, 14.26], [-3.57, 1.49, 15.74], [-3.57, 6.86, 15.74], [-7.14, 4.17, 15.74], [-7.14, 0.0, 15.74], [-1.46, 6.9, 17.21], [-5.67, 1.45, 17.21], [-2.1, 2.72, 18.0], [-5.03, 5.63, 18.0], [-7.14, 5.67, 19.47], [-7.14, 2.68, 19.47], [-3.57, 0.0, 19.47], [-3.57, 4.17, 19.47], [-5.03, 2.72, 20.95], [-2.1, 5.63, 20.95], [-5.67, 6.9, 21.74], [-1.46, 1.45, 21.74], [-3.58, 1.49, 23.22], [-3.48, 6.82, 23.1], [-7.21, 4.15, 23.14], [-7.12, 0.01, 23.21], [-1.38, 6.86, 24.59], [-5.74, 1.54, 24.64], [-1.78, 2.36, 25.7], [-4.87, 5.31, 25.15], [-13.57, 6.06, 28.29], [-1.15, 1.87, 28.23], [-3.67, 8.12, 26.54], [-3.42, 3.98, 26.76], [-4.95, 2.32, 27.99], [-1.88, 5.8, 27.84], [-12.88, 6.73, 6.72], [-8.53, 1.61, 6.72], [-10.54, 1.45, 8.26], [-10.86, 6.89, 8.26], [-14.28, 4.17, 8.37], [-14.27, 0.0, 8.08], [-8.68, 6.92, 9.59], [-12.73, 1.43, 9.58], [-9.23, 2.71, 10.54], [-12.18, 5.64, 10.54], [0.0, 5.67, 12.0], [0.0, 2.68, 12.0], [-10.71, 0.0, 12.0], [-10.71, 4.17, 12.0], [-12.17, 2.72, 13.47], [-9.24, 5.63, 13.47], [-12.81, 6.9, 14.26], [-8.6, 1.45, 14.26], [-10.71, 1.49, 15.74], [-10.71, 6.86, 15.74], [0.0, 4.17, 15.74], [0.0, 0.0, 15.74], [-8.6, 6.9, 17.21], [-12.81, 1.45, 17.21], [-9.24, 2.72, 18.0], [-12.17, 5.63, 18.0], [0.0, 5.67, 19.47], [0.0, 2.68, 19.47], [-10.71, 0.0, 19.47], [-10.71, 4.17, 19.47], [-12.17, 2.72, 20.95], [-9.24, 5.63, 20.95], [-12.81, 6.9, 21.74], [-8.6, 1.45, 21.74], [-10.72, 1.43, 23.13], [-10.91, 6.79, 23.46], [-14.2, 4.18, 23.34], [-14.22, 0.05, 23.21], [-8.67, 6.96, 24.71], [-12.69, 1.5, 24.67], [-9.11, 3.38, 26.38], [-12.31, 5.92, 25.92], [-7.24, 5.53, 26.47], [-7.51, 3.52, 28.37], [-10.6, 0.2, 27.04], [-10.98, 4.66, 27.77], [-12.78, 2.48, 27.98], [-6.25, 7.24, 28.27], [-8.74, 5.97, 41.17], [-11.16, 7.33, 41.28], [-6.32, 4.62, 41.28], [-7.55, 3.88, 39.09], [-7.54, 6.73, 39.08], [-9.93, 5.2, 39.08], [-6.36, 5.96, 36.91], [-8.68, 7.39, 36.92], [-8.78, 4.55, 36.92], [-8.74, 5.96, 34.75], [-11.19, 7.38, 34.75], [-6.3, 4.55, 34.77], [-7.56, 3.89, 32.64], [-7.57, 6.73, 32.57], [-9.95, 5.21, 32.58], [-6.38, 5.92, 30.46], [-8.78, 7.36, 30.37], [-8.75, 4.63, 30.42], [-3.98, 5.97, 41.17], [-6.4, 7.33, 41.28], [-1.56, 4.62, 41.28], [-2.79, 3.88, 39.09], [-2.78, 6.73, 39.08], [-5.17, 5.2, 39.08], [-1.6, 5.96, 36.91], [-3.92, 7.39, 36.92], [-4.03, 4.55, 36.92], [-3.97, 5.97, 34.74], [-6.4, 7.39, 34.73], [-1.54, 4.54, 34.75], [-2.79, 3.87, 32.6], [-2.79, 6.74, 32.57], [-5.17, 5.2, 32.6], [-1.63, 5.96, 30.41], [-3.9, 7.36, 30.41], [-4.05, 4.64, 30.46], [-6.36, 1.79, 41.17], [-8.78, 3.15, 41.28], [-3.94, 0.45, 41.28], [-5.17, 8.05, 39.09], [-5.16, 2.56, 39.08], [-7.55, 1.02, 39.08], [-3.98, 1.79, 36.91], [-6.3, 3.21, 36.92], [-6.41, 0.37, 36.92], [-6.36, 1.79, 34.76], [-8.8, 3.22, 34.77], [-3.93, 0.37, 34.72], [-5.19, 8.06, 32.54], [-5.14, 2.53, 32.61], [-7.55, 1.02, 32.61], [-3.99, 1.83, 30.4], [-6.3, 3.18, 30.5], [-6.46, 0.46, 30.3], [-13.5, 5.97, 41.17], [-1.64, 7.33, 41.28], [-11.08, 4.62, 41.28], [-12.31, 3.88, 39.09], [-12.3, 6.73, 39.08], [-0.41, 5.2, 39.08], [-11.12, 5.96, 36.91], [-13.44, 7.39, 36.92], [-13.54, 4.55, 36.92], [-13.5, 5.97, 34.73], [-1.65, 7.4, 34.74], [-11.07, 4.54, 34.74], [-12.31, 3.87, 32.58], [-12.31, 6.73, 32.53], [-0.42, 5.23, 32.57], [-11.1, 5.94, 30.39], [-13.41, 7.5, 30.34], [-13.57, 4.59, 30.45], [-1.6, 1.79, 41.17], [-4.02, 3.15, 41.28], [-13.46, 0.45, 41.28], [-0.41, 8.05, 39.09], [-0.41, 2.56, 39.08], [-2.79, 1.02, 39.08], [-13.5, 1.79, 36.91], [-1.54, 3.21, 36.92], [-1.65, 0.37, 36.92], [-1.6, 1.79, 34.73], [-4.03, 3.21, 34.75], [-13.46, 0.37, 34.73], [-0.41, 8.06, 32.55], [-0.41, 2.55, 32.55], [-2.77, 1.02, 32.53], [-13.43, 1.84, 30.41], [-1.55, 3.23, 30.41], [-1.62, 0.39, 30.3], [-11.12, 1.79, 41.17], [-13.54, 3.15, 41.28], [-8.7, 0.45, 41.28], [-9.93, 8.05, 39.09], [-9.92, 2.56, 39.08], [-12.31, 1.02, 39.08], [-8.74, 1.79, 36.91], [-11.06, 3.21, 36.92], [-11.16, 0.37, 36.92], [-11.13, 1.78, 34.75], [-13.56, 3.21, 34.74], [-8.68, 0.37, 34.76], [-9.93, 8.05, 32.63], [-9.91, 2.56, 32.63], [-12.3, 1.01, 32.57], [-8.74, 1.78, 30.53], [-11.0, 3.12, 30.45], [-11.08, 0.41, 30.4]], "relaxed_positions_A": [[-5.74, 6.73, 6.72], [-1.39, 1.61, 6.72], [-3.4, 1.45, 8.26], [-3.73, 6.89, 8.26], [-7.14, 4.17, 8.37], [-7.13, 0.0, 8.08], [-1.54, 6.92, 9.59], [-5.59, 1.43, 9.58], [-2.1, 2.71, 10.54], [-5.04, 5.64, 10.54], [-7.14, 5.67, 12.0], [-7.14, 2.68, 12.0], [-3.57, 0.0, 12.0], [-3.57, 4.17, 12.0], [-5.03, 2.72, 13.47], [-2.1, 5.63, 13.47], [-5.67, 6.9, 14.26], [-1.46, 1.45, 14.26], [-3.57, 1.49, 15.74], [-3.57, 6.86, 15.74], [-7.14, 4.17, 15.74], [-7.14, 0.0, 15.74], [-1.46, 6.9, 17.21], [-5.67, 1.45, 17.21], [-2.1, 2.72, 18.0], [-5.03, 5.63, 18.0], [-7.14, 5.67, 19.47], [-7.14, 2.68, 19.47], [-3.57, 0.0, 19.47], [-3.57, 4.17, 19.47], [-5.03, 2.72, 20.95], [-2.1, 5.63, 20.95], [-5.67, 6.9, 21.74], [-1.46, 1.45, 21.74], [-3.6, 1.46, 23.21], [-3.47, 6.81, 23.1], [-7.21, 4.14, 23.14], [-7.13, 0.0, 23.21], [-1.36, 6.87, 24.59], [-5.74, 1.51, 24.66], [-1.73, 2.34, 25.69], [-4.88, 5.33, 25.13], [-13.53, 6.01, 28.32], [-1.13, 1.78, 28.19], [-3.65, 8.11, 26.56], [-3.42, 3.94, 26.7], [-4.89, 2.3, 28.0], [-1.86, 5.75, 27.8], [-12.88, 6.73, 6.72], [-8.53, 1.61, 6.72], [-10.54, 1.45, 8.26], [-10.86, 6.89, 8.26], [-14.28, 4.17, 8.37], [-14.27, 0.0, 8.08], [-8.68, 6.92, 9.59], [-12.73, 1.43, 9.58], [-9.23, 2.71, 10.54], [-12.18, 5.64, 10.54], [0.0, 5.67, 12.0], [0.0, 2.68, 12.0], [-10.71, 0.0, 12.0], [-10.71, 4.17, 12.0], [-12.17, 2.72, 13.47], [-9.24, 5.63, 13.47], [-12.81, 6.9, 14.26], [-8.6, 1.45, 14.26], [-10.71, 1.49, 15.74], [-10.71, 6.86, 15.74], [0.0, 4.17, 15.74], [0.0, 0.0, 15.74], [-8.6, 6.9, 17.21], [-12.81, 1.45, 17.21], [-9.24, 2.72, 18.0], [-12.17, 5.63, 18.0], [0.0, 5.67, 19.47], [0.0, 2.68, 19.47], [-10.71, 0.0, 19.47], [-10.71, 4.17, 19.47], [-12.17, 2.72, 20.95], [-9.24, 5.63, 20.95], [-12.81, 6.9, 21.74], [-8.6, 1.45, 21.74], [-10.73, 1.41, 23.11], [-10.94, 6.79, 23.48], [-14.19, 4.19, 23.33], [-14.22, 0.06, 23.21], [-8.69, 6.98, 24.7], [-12.7, 1.51, 24.67], [-9.1, 3.35, 26.38], [-12.31, 5.9, 25.93], [-7.26, 5.54, 26.43], [-7.47, 3.59, 28.35], [-10.66, 0.27, 26.99], [-10.77, 4.86, 27.78], [-12.81, 2.64, 28.08], [-6.33, 7.3, 28.25], [-8.75, 5.95, 41.21], [-11.16, 7.31, 41.32], [-6.33, 4.61, 41.33], [-7.55, 3.86, 39.13], [-7.55, 6.72, 39.12], [-9.93, 5.18, 39.12], [-6.36, 5.95, 36.96], [-8.69, 7.37, 36.96], [-8.79, 4.53, 36.96], [-8.74, 5.95, 34.79], [-11.2, 7.38, 34.79], [-6.3, 4.52, 34.8], [-7.56, 3.86, 32.66], [-7.56, 6.75, 32.55], [-9.94, 5.2, 32.57], [-6.39, 5.91, 30.39], [-8.82, 7.43, 30.34], [-8.71, 4.61, 30.41], [-3.99, 5.95, 41.21], [-6.4, 7.31, 41.32], [-1.57, 4.61, 41.33], [-2.79, 3.86, 39.13], [-2.79, 6.72, 39.12], [-5.17, 5.18, 39.12], [-1.6, 5.95, 36.96], [-3.93, 7.37, 36.96], [-4.03, 4.53, 36.96], [-3.97, 5.95, 34.78], [-6.41, 7.38, 34.77], [-1.53, 4.52, 34.78], [-2.8, 3.87, 32.61], [-2.79, 6.73, 32.57], [-5.21, 5.2, 32.62], [-1.69, 5.89, 30.34], [-3.93, 7.36, 30.4], [-4.1, 4.64, 30.46], [-6.37, 1.78, 41.21], [-8.78, 3.14, 41.32], [-3.95, 0.43, 41.33], [-5.17, 8.04, 39.13], [-5.17, 2.54, 39.12], [-7.55, 1.01, 39.12], [-3.98, 1.77, 36.96], [-6.31, 3.2, 36.96], [-6.41, 0.36, 36.96], [-6.36, 1.78, 34.8], [-8.81, 3.21, 34.8], [-3.91, 0.35, 34.75], [-5.18, 8.06, 32.56], [-5.14, 2.52, 32.61], [-7.57, 0.99, 32.63], [-3.98, 1.83, 30.4], [-6.33, 3.17, 30.49], [-6.45, 0.49, 30.29], [-13.51, 5.95, 41.21], [-1.64, 7.31, 41.32], [-11.09, 4.61, 41.33], [-12.31, 3.86, 39.13], [-12.31, 6.72, 39.12], [-0.42, 5.18, 39.12], [-11.12, 5.95, 36.96], [-13.45, 7.37, 36.96], [-13.55, 4.53, 36.96], [-13.5, 5.95, 34.77], [-1.65, 7.38, 34.77], [-11.07, 4.52, 34.76], [-12.31, 3.86, 32.54], [-12.3, 6.71, 32.54], [-0.44, 5.23, 32.57], [-11.06, 5.97, 30.39], [-13.37, 7.56, 30.29], [-13.62, 4.56, 30.46], [-1.61, 1.78, 41.21], [-4.02, 3.14, 41.32], [-13.47, 0.43, 41.33], [-0.41, 8.04, 39.13], [-0.41, 2.54, 39.12], [-2.79, 1.01, 39.12], [-13.5, 1.77, 36.96], [-1.55, 3.2, 36.96], [-1.65, 0.36, 36.96], [-1.6, 1.78, 34.77], [-4.04, 3.2, 34.78], [-13.44, 0.35, 34.76], [-0.41, 8.04, 32.59], [-0.41, 2.52, 32.56], [-2.77, 0.98, 32.53], [-13.46, 1.8, 30.38], [-1.61, 3.1, 30.42], [-1.5, 0.27, 30.24], [-11.13, 1.78, 41.21], [-13.54, 3.14, 41.32], [-8.71, 0.43, 41.33], [-9.93, 8.04, 39.13], [-9.93, 2.54, 39.12], [-12.31, 1.01, 39.12], [-8.74, 1.77, 36.96], [-11.07, 3.2, 36.96], [-11.17, 0.36, 36.96], [-11.13, 1.77, 34.79], [-13.55, 3.21, 34.76], [-8.67, 0.35, 34.8], [-9.94, 8.04, 32.66], [-9.92, 2.56, 32.62], [-12.3, 0.99, 32.57], [-8.72, 1.81, 30.55], [-10.99, 3.12, 30.34], [-11.0, 0.39, 30.37]], "largest_force_eV_per_A": 0.068}, "notes_on_the_results": {"warnings": ["The Fermi level has reached r²SCAN's own valence band, whose carriers hold it back, so the barriers are less sure. The edges are read just behind the relaxed atoms.", "The joined cell has rearranged, moving an atom of Se in Ag₂BaSnSe₄ by 3.4 Å, and another search could end elsewhere.", "The crystals have begun to react or mix, and the values include that. These atoms have lost at least half of their shortest bonds to their own crystal, and are bonded to the other: 1 Se of Ag₂BaSnSe₄ (from Sn to Ta)."]}, "run_times": ["structure search with the learned potential PET-MAD and D3 (204 atoms): 462 s on 16 vCPUs (AMD EPYC).", "r²SCAN+rVV10 potentials and edges of a bulk crystal in our DFT code (8 atoms): 8 s on 16 vCPUs (AMD EPYC).", "HSE06 band edges of a bulk crystal in our DFT code (8 atoms): 16 s on 16 vCPUs (AMD EPYC).", "r²SCAN+rVV10 relaxation of a slab in our DFT code, 4 runs (96 to 204 atoms): 178 to 1,830 s each on 16 vCPUs (AMD EPYC, Intel Xeon).", "r²SCAN+rVV10 single point of a slab in our DFT code, 3 runs (96 to 204 atoms): 51 to 566 s each on 16 vCPUs (AMD EPYC)."]}